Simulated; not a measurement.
{"formula": "CaSb6S8I4", "space_group": "P-1", "property": "orbital make-up of the electronic states", "method": {"name": "r²SCAN+rVV10, with Löwdin's projections of the states", "program": "our DFT code", "known_error": "In our tests on 61 crystals, our DFT code and VASP agreed within 0.05 eV on a centre and 1 point on a share nine times in ten, but another choice of orbitals often changes a share by 10 to 60% of itself, and typically moves a centre by 0.1 eV, or by 0.3 for an early metal's d and 0.7 for a metal's p."}, "notes": ["Our DFT code projects the states on free atoms' orbitals, made orthogonal by Löwdin's method, and our own script averages over energy, so counts and shares are approximate.", "A shell's centre is the mean energy of the middle 80% of its filled states, over all its element's atoms, and its marks are the means around their 10% and 90% points. Its count includes its share of the bonds, so a formally empty shell has one too.", "Energies are from the valence-band top, and states are counted down to −17 eV. A shell may have gaps between its marks, so its centre is a mean and needn't be a level. Weight in a distant band can pull a mark far out, and the centre too.", "The shares of the highest filled and the lowest empty state are means over any states that are degenerate with them. Those within 0.3 eV can differ, since a flatter band nearby can outweigh that state.", "The rest of the states lies in shells that aren't named, such as most elements' outer s, or in no orbital, as between the atoms. Most metals' empty p shells aren't projected on, so their neighbours' counts and shares take in part of that weight.", "The empty d shell of Ca is projected on for the shares, and not for the counts.", "The d shell of Ca is wide enough to take in part of the neighbours' states, so its weight in the filled states can be too high.", "These states are calculated without spin–orbit coupling, which would split I 5p and Sb 5p.", "The remaining notes are on the crystal's structure and ground state.", "The gap in r²SCAN+rVV10 is typically 20 to 30% too narrow, by our tests.", "With spin–orbit coupling a gap in r²SCAN+rVV10 is usually too narrow, so it needn't be nearer the real one than the gap without."], "structure": {"cell": {"a": 7.278, "b": 8.988, "c": 9.076, "alpha": 91.64, "beta": 107.99, "gamma": 95.82}, "sites": [["Ca", "1a", 0, 0, 0], ["Sb", "2i", 0.2152, 0.2979, 0.7734], ["Sb", "2i", 0.2446, 0.9303, 0.437], ["Sb", "2i", 0.2512, 0.6419, 0.1488], ["S", "2i", 0.0847, 0.3164, 0.0067], ["S", "2i", 0.0894, 0.0185, 0.7173], ["S", "2i", 0.103, 0.6448, 0.3937], ["S", "2i", 0.3555, 0.9205, 0.1988], ["I", "2i", 0.3406, 0.2813, 0.448], ["I", "2i", 0.3518, 0.6716, 0.8531]], "relaxed_in": "r²SCAN+rVV10", "starting_structure": "a guess, made by putting other elements into another crystal's structure, and relaxing or resizing it with learned potentials"}, "values": {"filled_shells": {"Sb 5s": {"electrons_per_atom": 1.9, "centre_eV": -8.03, "lower_mark_eV": -13.3, "upper_mark_eV": -1.2}, "Sb 5p": {"electrons_per_atom": 2.4, "centre_eV": null, "lower_mark_eV": null, "upper_mark_eV": -1.3}, "S 3p": {"electrons_per_atom": 4.6, "centre_eV": -2.53, "lower_mark_eV": null, "upper_mark_eV": -0.8}, "I 5p": {"electrons_per_atom": 5.3, "centre_eV": -1.4, "lower_mark_eV": -3.5, "upper_mark_eV": -0.4}}, "shares_within_0.3_eV_of_the_valence_band_top_percent": {"I 5p": 47, "S 3p": 33, "Sb 5s": 10, "Sb 5p": 7, "the rest": 2}, "shares_within_0.3_eV_of_the_conduction_band_bottom_percent": {"Sb 5p": 60, "S 3p": 13, "I 5p": 10, "Sb 5s": 3, "Ca 3d": 1, "the rest": 13}, "shares_of_the_highest_filled_state_percent": {"I 5p": 44, "S 3p": 39, "Sb 5s": 11, "Sb 5p": 5, "the rest": 1}, "shares_of_the_lowest_empty_state_percent": {"Sb 5p": 67, "I 5p": 7, "S 3p": 5, "Sb 5s": 2, "Ca 3d": 1, "the rest": 17}}, "ground_state": {"method": "r²SCAN+rVV10", "program": "our DFT code", "energy_above_hull_meV_per_atom": 0, "magnetic_order": "none"}, "notes_on_the_results": {"notes": ["Part of Sb 5p lies far down, among the s bands, which pull its lower mark down to −11.7 eV, and can pull its centre too, which comes out at −4.11 eV, so neither is given as a value.", "Part of S 3p lies far down, among the s bands, which pull its lower mark down to −5.7 eV, so that isn't given as a value."]}, "run_times": {"this_property": ["Our DFT code, r²SCAN+rVV10 single point with density of states, 2 runs (19 atoms, 36 k-points, 392-point k-mesh for the density of states): 94 s to 2.5 min each on 16 vCPUs (Intel Xeon).", "Of these, the runs added for the analysis of the shells (methods run: r²SCAN+rVV10) used 39 vCPU-minutes.", "Of these, the runs added for the analysis of the band edges (methods run: r²SCAN+rVV10) used 25 vCPU-minutes.", "A calculation may also rest on runs that weren't added for it."]}}